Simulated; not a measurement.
{"formula": "Fr(O2)4", "space_group": "Immm", "property": "orbital make-up of the electronic states", "method": {"name": "r²SCAN, with Löwdin's projections of the states", "program": "our DFT code", "known_error": "In our tests on 61 crystals, our DFT code and VASP agreed within 0.05 eV on a centre and 1 point on a share nine times in ten, but another choice of orbitals often changes a share by 10 to 60% of itself, and typically moves a centre by 0.1 eV, or by 0.3 for an early metal's d and 0.7 for a metal's p."}, "notes": ["Our DFT code projects the states on free atoms' orbitals, made orthogonal by Löwdin's method, and our own script averages over energy, so counts and shares are approximate.", "A shell's centre is the mean energy of the middle 80% of its filled states, over all its element's atoms, and its marks are the means around their 10% and 90% points. Its count includes its share of the bonds, so a formally empty shell has one too.", "What a shell has below the lowest energy that is counted, as in the 2s bands of N, O and F, is left out, so its count can be short.", "Energies are from the valence-band top, and states are counted down to −12 eV. A shell may have gaps between its marks, so its centre is a mean and needn't be a level. Weight in a distant band can pull a mark far out, and the centre too.", "The shares of the highest filled and the lowest empty state are means over any states that are degenerate with them. Those within 0.3 eV can differ, since a flatter band nearby can outweigh that state.", "The rest of the states lies in shells that aren't named, such as most elements' outer s, or in no orbital, as between the atoms. Most metals' empty p shells aren't projected on, so their neighbours' counts and shares take in part of that weight.", "The values leave out spin–orbit coupling.", "The remaining notes are on the crystal's structure and ground state.", "Nearly all the compounds of Fr from which the hull is built are copies of like elements' compounds, so a missing competing phase is likelier than usual.", "Where the moments lie on non-metals, the gap in r²SCAN can be far narrower than a hybrid functional's.", "r²SCAN can choose the wrong magnetic order, or give one to a crystal that really has none."], "caution": "The crystal's structure or ground state is in some doubt; see the notes after the results.", "values": {"filled_shells": {"O 2p": {"electrons_per_atom": 3.9, "centre_eV": -6.1, "lower_mark_eV": -9.1, "upper_mark_eV": -1.5}}, "shares_within_0.3_eV_of_the_valence_band_top_percent": {"O 2p": 99, "the rest": 1}, "shares_within_0.3_eV_of_the_conduction_band_bottom_percent": {"O 2p": 98, "the rest": 2}, "shares_of_the_highest_filled_state_percent": {"O 2p": 99, "the rest": 1}, "shares_of_the_lowest_empty_state_percent": {"O 2p": 97, "the rest": 3}, "other_spins_edge_below_the_valence_band_top_eV": 0.5, "other_spins_edge_above_the_conduction_band_bottom_eV": 0.15, "top_and_bottom_have_opposite_spins": true}, "structure": {"cell": {"a": 6.439, "b": 6.63, "c": 7.05}, "sites": [["Fr", "2a", 0, 0, 0], ["O", "8l", 0, 0.3108, 0.4117], ["O", "8m", 0.2559, 0, 0.4134]], "relaxed_in": "r²SCAN", "starting_structure": "a guess, made by putting other elements into another crystal's structure, with its cell estimated from like compounds, by learned potentials and a fit to DFT's volumes"}, "ground_state": {"method": "r²SCAN", "program": "our DFT code", "energy_above_hull_meV_per_atom": 0, "magnetic_order": "ferrimagnetic", "kind_of_order_is_decided_in_this_method": false}, "notes_on_the_results": {"notes": ["The remaining notes are on the crystal's structure and ground state.", "The crystal's relaxation began in space group C2 with 9 atoms in the primitive cell, and ended within 0.03 Å of the higher symmetry of space group Immm.", "Started from a learned potential's guess instead, DFT relaxes the crystal into another form, with space group Immm and 16.54 Å³ per atom, which is 4 meV per atom lower.", "The magnetic order is undecided, since the lowest states are too close to rank with confidence.", "The gap depends on the order: in r²SCAN and on the same k-points, another state, with opposed spins and no net moment, has a gap that is 0.12 eV narrower."]}, "run_times": {"this_property": ["Our DFT code, r²SCAN single point with density of states (18 atoms, 100 k-points, 600-point k-mesh for the density of states, spin-polarised): 6.1 min on 16 vCPUs (Intel Xeon)."]}}